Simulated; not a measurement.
{"material": "Fm-3m Na₂Te(111) on P-3m1 CaMg₂N₂(0001)", "family": "junctions of semiconductors and insulators", "design": {"substrate": "CaMg2N2", "film": "Na2Te", "fit": 1}, "method": "One abrupt interface between two stoichiometric slabs in vacuum, at 0 K, with the film strained to the substrate. Indices are on the axes of each space group's standard setting. Each crystal was relaxed beforehand in r²SCAN+rVV10 in VASP. The learned potential PET-MAD ranked its faces and endings, and with D3 chose the arrangement, and but for magnetic metals and some other magnets set the film's thinning and inner displacements and each slab's far face, which DFT holds as they are. r²SCAN+rVV10 in our DFT code (PAW, 480 eV, dipole correction) relaxed up to 6 Å on each side of the interface, and the same atoms of each slab alone, for up to three pairs of endings. The values are those of the pair with the highest work of separation less the cost of its two cuts, which is the potential's less what the bare slabs gain in DFT. Band edges are those of the unstrained bulk crystals in HSE06, plus any spin–orbit shift from r²SCAN in VASP, lined up by the atoms' potentials in each slab's middle, and followed to the interface along any field there.", "check_against_measurements": {"summary": "The valence offsets were compared with published measurements on 103 pairs, whatever face was measured, and the conduction offsets on 40, many of them derived from measured gaps. They were 0.91 and 0.93 eV off (root mean square). Half of the valence offsets were within 0.38 eV, but 19 missed by over 1 eV, and the worst by 3.9 eV. Sorted afterwards, those with a face that is said to be made neutral by a partly filled plane, or with a warning of a field, did no better than predicting no change, and those with a gap of over 6 eV were about 1.2 eV off. The work and the dipole are unchecked. About a fifth of the library was added after this comparison: most of its magnets, ordered alloys and semimetals, every crystal of over 24 atoms, and those with Pr, Nd or a noble gas.", "properties": {"valence offset": {"bar": "missed, with a mean error in a change of 0.92 eV, against a bar of 0.35 and 1.76 for predicting no change", "least_change_taken_as_resolved": "0.95 eV"}, "conduction offset": {"bar": "missed, with a mean error in a change of 0.70 eV, against a bar of 0.35 and 1.42 for predicting no change", "least_change_taken_as_resolved": "0.95 eV"}}}, "known_limit": "Our DFT code often warns that a k-mesh, which is shifted off Γ, lacks the crystal's symmetry. For 107 bulk crystals with that warning, the HSE06 gaps were within 0.1 eV of VASP's. Its effect on the slabs is untested.", "warnings": ["Nothing tests how far the two crystals would react in time, or whether this interface could be grown. Other faces, endings or oxygen contents can give very different values."], "substrate": {"formula": "CaMg2N2", "space_group": "P-3m1", "lattice_lengths_A": [3.523, 3.523, 6.041], "face": "(0001)", "cells_in_the_ending": 1, "outer_planes_before_relaxing": "Mg, N at 0.6 Å, Ca at 2.2 Å", "on_the_relaxed_bare_face": "each element's outermost atom lies at a depth of 0.0 Å for Mg, 0.6 Å for N and 2.2 Å for Ca", "hse06_gap_eV": 3.31, "r2scan_rvv10_gap_without_spin_orbit_coupling_eV": 2.78, "spin_orbit_coupling_included": false, "bare_ionisation_energy_eV": 3.78, "bare_electron_affinity_eV": 0.47}, "film": {"formula": "Na2Te", "space_group": "Fm-3m", "lattice_lengths_A": [7.223, 7.223, 7.223], "face": "(111)", "cells_in_the_ending": 1, "outer_planes_before_relaxing": "Na, Te at 1.0 Å, Na at 2.1 Å", "on_the_relaxed_bare_face": "each element's outermost atom lies at a depth of 0.0 Å for Na and 0.7 Å for Te", "note": "The lattice lengths are the unstrained crystal's, and the bare levels the strained film's.", "hse06_gap_eV": 2.72, "r2scan_rvv10_gap_without_spin_orbit_coupling_eV": 2.66, "spin_orbit_coupling_included": true, "bare_ionisation_energy_eV": 4.67, "bare_electron_affinity_eV": 1.95}, "fit": "4 cells of Na₂Te(111) on 9 of CaMg₂N₂(0001), with [01-1] along [11-20], in 96.7 Å² and 195 atoms; the film is strained by +3.5% and +3.5% in the plane and −2.0% along its normal", "values": {"valence_offset_eV": -1.38, "conduction_offset_eV": -1.96, "work_of_separation_J_per_m2": 0.35, "shortest_distance_across_A": 2.74, "interface_dipole_eV": -0.49, "alignment": "staggered (type II), with the lower conduction edge in Na₂Te and the higher valence edge in CaMg₂N₂"}, "standard_errors": {}, "definitions": {"valence_offset_eV": "The film's valence edge less the substrate's.", "conduction_offset_eV": "The film's conduction edge less the substrate's.", "work_of_separation_J_per_m2": "The energy to part the interface into two relaxed slabs, with the film still strained.", "shortest_distance_across_A": "The shortest distance between an atom of the substrate and one of the film.", "interface_dipole_eV": "How far joining raises the film's levels against the substrate's, from where a common vacuum level puts them."}, "search": ["the learned potential PET-MAD, with D3's dispersion, relaxed 32 placings, and has a work of separation of 0.54 J/m² for this one", "CaMg₂N₂ ends, before relaxing and in one cell of its face, in Mg, N at 0.6 Å, Ca at 2.2 Å", "Na₂Te ends, before relaxing and in one cell of its face, in Na, Te at 1.0 Å, Na at 2.1 Å"], "other_endings": [], "bonding": "shortest distance across 2.74 Å (Na–N, the film's atom first); contacts within 1.17 times their covalent radii and 0.7 Å of both atoms' shortest: Na–N 3.1 per nm² at 2.74–2.76 Å, Na–Mg 12.4 per nm² at 2.84–3.35 Å", "structure": {"cell_A": [[10.569, 0.0, 0.0], [-5.285, 9.153, 0.0], [0.0, 0.0, 50.4]], "symbols": "Mg N Ca N Mg Mg N Ca N Mg Mg N Ca N Mg Mg N Ca N Mg Mg N Ca N Mg Mg N Ca N Mg Mg N Ca N Mg Mg N Ca N Mg Mg N Ca N Mg Mg N Ca N Mg Mg N Ca N Mg Mg N Ca N Mg Mg N Ca N Mg Mg N Ca N Mg Mg N Ca N Mg Mg N Ca N Mg Mg N Ca N Mg Mg N Ca N Mg Mg N Ca N Mg Mg N Ca N Mg Mg N Ca N Mg Mg N Ca N Mg Mg N Ca N Mg Mg N Ca N Mg Mg N Ca N Mg Mg N Ca N Mg Mg N Ca N Mg Na Te Na Na Te Na Na Te Na Na Te Na Na Te Na Na Te Na Na Te Na Na Te Na Na Te Na Na Te Na Na Te Na Na Te Na Na Te Na Na Te Na Na Te Na Na Te Na Na Te Na Na Te Na Na Te Na Na Te Na", "substrate_atoms": 135, "positions_from_the_learned_potential_A": [[1.76, 1.02, 6.84], [0.0, 2.04, 7.43], [0.01, 0.0, 9.03], [1.76, 1.02, 10.66], [0.0, 2.03, 11.21], [1.76, 1.02, 12.9], [-0.0, 2.03, 13.45], [0.0, 0.0, 15.07], [1.76, 1.02, 16.69], [-0.0, 2.03, 17.24], [1.77, 1.03, 18.93], [-0.0, 2.05, 19.46], [10.57, 0.0, 20.98], [1.77, 1.02, 22.55], [0.0, 1.9, 23.21], [0.0, 4.07, 6.84], [-1.76, 5.09, 7.43], [-1.75, 3.06, 9.03], [0.0, 4.07, 10.66], [-1.76, 5.09, 11.21], [-0.0, 4.07, 12.9], [-1.76, 5.09, 13.45], [-1.76, 3.05, 15.07], [-0.0, 4.07, 16.69], [-1.76, 5.09, 17.24], [-0.0, 4.09, 18.95], [-1.76, 5.09, 19.5], [8.8, 3.06, 21.11], [0.0, 4.03, 22.94], [-1.85, 5.03, 23.47], [-1.76, 7.12, 6.84], [-3.52, 8.14, 7.43], [-3.52, 6.11, 9.03], [-1.76, 7.12, 10.66], [-3.52, 8.14, 11.21], [-1.76, 7.12, 12.9], [-3.52, 8.14, 13.45], [-3.52, 6.1, 15.07], [-1.76, 7.12, 16.69], [-3.52, 8.14, 17.24], [-1.75, 7.11, 18.95], [-3.51, 8.13, 19.46], [7.05, 6.08, 21.1], [-1.79, 7.14, 22.93], [-3.63, 8.2, 23.2], [5.28, 1.02, 6.84], [3.52, 2.04, 7.43], [3.53, 0.0, 9.03], [5.29, 1.02, 10.66], [3.52, 2.03, 11.21], [5.28, 1.02, 12.9], [3.52, 2.03, 13.45], [3.52, 0.0, 15.07], [5.28, 1.02, 16.69], [3.52, 2.03, 17.24], [5.29, 1.02, 18.94], [3.53, 2.04, 19.46], [3.54, 0.0, 21.1], [5.29, 1.04, 22.63], [3.51, 2.02, 23.23], [3.52, 4.07, 6.84], [1.76, 5.09, 7.43], [1.77, 3.06, 9.03], [3.52, 4.07, 10.66], [1.76, 5.09, 11.21], [3.52, 4.07, 12.9], [1.76, 5.09, 13.45], [1.76, 3.05, 15.07], [3.52, 4.07, 16.69], [1.76, 5.09, 17.24], [3.52, 4.07, 18.94], [1.76, 5.09, 19.51], [1.78, 3.07, 21.11], [3.55, 4.05, 22.64], [1.85, 5.03, 23.48], [1.76, 7.12, 6.84], [0.0, 8.14, 7.43], [0.01, 6.11, 9.03], [1.76, 7.12, 10.66], [0.0, 8.14, 11.21], [1.76, 7.12, 12.9], [-0.0, 8.14, 13.45], [-0.0, 6.1, 15.07], [1.76, 7.12, 16.69], [-0.0, 8.14, 17.24], [1.75, 7.11, 18.95], [0.0, 8.13, 19.51], [-0.0, 6.1, 21.28], [1.8, 7.14, 22.95], [-0.0, 8.24, 23.47], [8.81, 1.02, 6.84], [7.05, 2.04, 7.43], [7.05, 0.0, 9.03], [8.81, 1.02, 10.66], [7.05, 2.03, 11.21], [8.81, 1.02, 12.9], [7.05, 2.03, 13.45], [7.05, 0.0, 15.07], [8.81, 1.02, 16.69], [7.05, 2.03, 17.24], [8.79, 1.02, 18.93], [7.04, 2.04, 19.46], [7.03, 0.0, 21.11], [8.8, 1.02, 22.55], [7.07, 2.02, 23.24], [7.05, 4.07, 6.84], [5.29, 5.09, 7.43], [5.29, 3.06, 9.03], [7.05, 4.07, 10.66], [5.29, 5.09, 11.21], [7.05, 4.07, 12.9], [5.28, 5.09, 13.45], [5.28, 3.05, 15.07], [7.05, 4.07, 16.69], [5.28, 5.09, 17.24], [7.05, 4.07, 18.93], [5.29, 5.08, 19.45], [5.29, 3.05, 21.09], [7.03, 4.06, 22.63], [5.29, 5.11, 23.23], [5.28, 7.12, 6.84], [3.52, 8.14, 7.43], [3.53, 6.11, 9.03], [5.29, 7.12, 10.66], [3.52, 8.14, 11.21], [5.28, 7.12, 12.9], [3.52, 8.14, 13.45], [3.52, 6.1, 15.07], [5.28, 7.12, 16.69], [3.52, 8.14, 17.24], [5.28, 7.1, 18.93], [3.51, 8.13, 19.46], [3.52, 6.09, 21.11], [5.29, 7.11, 22.55], [3.64, 8.2, 23.22], [-2.69, 7.63, 43.56], [2.6, 1.53, 42.82], [10.53, 0.01, 41.79], [2.6, 1.52, 39.69], [10.53, 0.0, 38.7], [-2.68, 7.63, 37.71], [10.53, 0.0, 35.6], [-2.68, 7.63, 34.61], [2.6, 1.53, 33.63], [-2.68, 7.63, 31.51], [2.6, 1.53, 30.52], [5.24, 9.15, 29.54], [2.49, 1.47, 27.47], [10.53, 0.0, 26.17], [-2.39, 7.46, 25.63], [5.24, 3.05, 43.56], [5.24, 6.11, 42.82], [2.6, 4.58, 41.79], [5.24, 6.1, 39.69], [2.6, 4.58, 38.7], [5.24, 3.05, 37.71], [2.6, 4.58, 35.6], [5.24, 3.05, 34.61], [5.24, 6.1, 33.63], [5.24, 3.05, 31.51], [5.24, 6.1, 30.52], [2.61, 4.57, 29.65], [5.25, 6.23, 27.48], [2.63, 4.57, 26.51], [5.24, 3.06, 25.91], [2.6, 7.63, 43.56], [7.88, 1.53, 42.82], [5.24, 0.01, 41.79], [7.89, 1.52, 39.69], [5.24, 0.0, 38.7], [2.6, 7.63, 37.71], [5.24, 0.0, 35.6], [2.6, 7.63, 34.61], [7.89, 1.53, 33.63], [2.6, 7.63, 31.51], [7.89, 1.53, 30.52], [5.24, 0.01, 29.65], [8.0, 1.47, 27.48], [5.25, 0.02, 26.5], [2.34, 7.47, 25.61], [-0.04, 3.05, 43.56], [-0.04, 6.11, 42.82], [7.88, 4.58, 41.79], [-0.04, 6.1, 39.69], [7.89, 4.58, 38.7], [-0.04, 3.05, 37.71], [7.89, 4.58, 35.6], [-0.04, 3.05, 34.61], [-0.04, 6.1, 33.63], [-0.04, 3.05, 31.51], [-0.04, 6.1, 30.52], [7.88, 4.57, 29.65], [-0.03, 6.1, 27.58], [7.87, 4.57, 26.5], [-0.03, 3.39, 25.61]], "relaxed_positions_A": [[1.76, 1.02, 6.84], [0.0, 2.04, 7.43], [0.01, 0.0, 9.03], [1.76, 1.02, 10.66], [0.0, 2.03, 11.21], [1.76, 1.02, 12.9], [0.0, 2.03, 13.45], [0.0, 0.0, 15.07], [1.76, 1.02, 16.69], [0.0, 2.03, 17.24], [1.78, 1.03, 18.93], [-0.0, 2.04, 19.48], [10.57, 0.0, 20.99], [1.77, 1.02, 22.56], [-0.0, 1.91, 23.22], [0.0, 4.07, 6.84], [-1.76, 5.09, 7.43], [-1.75, 3.06, 9.03], [0.0, 4.07, 10.66], [-1.76, 5.09, 11.21], [0.0, 4.07, 12.9], [-1.76, 5.09, 13.45], [-1.76, 3.05, 15.07], [0.0, 4.07, 16.69], [-1.76, 5.09, 17.24], [-0.0, 4.09, 18.95], [-1.76, 5.09, 19.53], [8.79, 3.06, 21.11], [-0.0, 4.03, 22.95], [-1.85, 5.04, 23.46], [-1.76, 7.12, 6.84], [-3.52, 8.14, 7.43], [-3.52, 6.11, 9.03], [-1.76, 7.12, 10.66], [-3.52, 8.14, 11.21], [-1.76, 7.12, 12.9], [-3.52, 8.14, 13.45], [-3.52, 6.1, 15.07], [-1.76, 7.12, 16.69], [-3.52, 8.14, 17.24], [-1.75, 7.11, 18.95], [-3.52, 8.13, 19.48], [7.05, 6.08, 21.11], [-1.8, 7.14, 22.95], [-3.63, 8.2, 23.21], [5.28, 1.02, 6.84], [3.52, 2.04, 7.43], [3.53, 0.0, 9.03], [5.29, 1.02, 10.66], [3.52, 2.03, 11.21], [5.28, 1.02, 12.9], [3.52, 2.03, 13.45], [3.52, 0.0, 15.07], [5.28, 1.02, 16.69], [3.52, 2.03, 17.24], [5.29, 1.02, 18.94], [3.53, 2.04, 19.48], [3.54, 0.0, 21.11], [5.28, 1.04, 22.64], [3.5, 2.02, 23.23], [3.52, 4.07, 6.84], [1.76, 5.09, 7.43], [1.77, 3.06, 9.03], [3.52, 4.07, 10.66], [1.76, 5.09, 11.21], [3.52, 4.07, 12.9], [1.76, 5.09, 13.45], [1.76, 3.05, 15.07], [3.52, 4.07, 16.69], [1.76, 5.09, 17.24], [3.52, 4.07, 18.94], [1.76, 5.09, 19.53], [1.77, 3.06, 21.11], [3.54, 4.06, 22.65], [1.85, 5.03, 23.47], [1.76, 7.12, 6.84], [0.0, 8.14, 7.43], [0.01, 6.11, 9.03], [1.76, 7.12, 10.66], [0.0, 8.14, 11.21], [1.76, 7.12, 12.9], [0.0, 8.14, 13.45], [0.0, 6.1, 15.07], [1.76, 7.12, 16.69], [0.0, 8.14, 17.24], [1.75, 7.11, 18.95], [-0.0, 8.13, 19.53], [-0.0, 6.1, 21.29], [1.8, 7.14, 22.96], [-0.01, 8.24, 23.47], [8.81, 1.02, 6.84], [7.05, 2.04, 7.43], [7.05, 0.0, 9.03], [8.81, 1.02, 10.66], [7.05, 2.03, 11.21], [8.81, 1.02, 12.9], [7.05, 2.03, 13.45], [7.05, 0.0, 15.07], [8.81, 1.02, 16.69], [7.05, 2.03, 17.24], [8.79, 1.03, 18.93], [7.04, 2.04, 19.48], [7.03, 0.0, 21.11], [8.8, 1.02, 22.56], [7.07, 2.02, 23.23], [7.05, 4.07, 6.84], [5.29, 5.09, 7.43], [5.29, 3.06, 9.03], [7.05, 4.07, 10.66], [5.29, 5.09, 11.21], [7.05, 4.07, 12.9], [5.28, 5.09, 13.45], [5.28, 3.05, 15.07], [7.05, 4.07, 16.69], [5.28, 5.09, 17.24], [7.04, 4.07, 18.94], [5.28, 5.08, 19.48], [5.28, 3.05, 21.09], [7.02, 4.06, 22.64], [5.29, 5.11, 23.23], [5.28, 7.12, 6.84], [3.52, 8.14, 7.43], [3.53, 6.11, 9.03], [5.29, 7.12, 10.66], [3.52, 8.14, 11.21], [5.28, 7.12, 12.9], [3.52, 8.14, 13.45], [3.52, 6.1, 15.07], [5.28, 7.12, 16.69], [3.52, 8.14, 17.24], [5.28, 7.1, 18.93], [3.51, 8.13, 19.48], [3.52, 6.09, 21.11], [5.28, 7.11, 22.56], [3.63, 8.2, 23.22], [-2.68, 7.63, 43.69], [2.61, 1.53, 42.95], [10.54, 0.01, 41.92], [2.61, 1.52, 39.82], [10.54, 0.0, 38.83], [-2.67, 7.63, 37.84], [10.54, 0.0, 35.73], [-2.68, 7.63, 34.74], [2.61, 1.53, 33.75], [-2.68, 7.63, 31.64], [2.61, 1.53, 30.65], [5.25, 9.16, 29.58], [2.51, 1.47, 27.51], [10.54, 0.0, 26.3], [-2.35, 7.45, 25.63], [5.25, 3.06, 43.69], [5.25, 6.11, 42.95], [2.61, 4.58, 41.92], [5.25, 6.1, 39.82], [2.61, 4.58, 38.83], [5.25, 3.05, 37.84], [2.61, 4.58, 35.73], [5.25, 3.05, 34.74], [5.25, 6.11, 33.75], [5.25, 3.05, 31.64], [5.25, 6.1, 30.65], [2.62, 4.57, 29.71], [5.26, 6.22, 27.51], [2.62, 4.57, 26.61], [5.25, 3.06, 25.86], [2.61, 7.63, 43.69], [7.89, 1.53, 42.95], [5.25, 0.01, 41.92], [7.9, 1.52, 39.82], [5.25, 0.0, 38.83], [2.61, 7.63, 37.84], [5.25, 0.0, 35.73], [2.61, 7.63, 34.74], [7.89, 1.53, 33.75], [2.61, 7.63, 31.64], [7.89, 1.53, 30.65], [5.25, 0.02, 29.71], [8.0, 1.47, 27.51], [5.26, 0.02, 26.6], [2.31, 7.45, 25.63], [-0.04, 3.06, 43.69], [-0.03, 6.11, 42.95], [7.89, 4.58, 41.92], [-0.03, 6.1, 39.82], [7.89, 4.58, 38.83], [-0.03, 3.05, 37.84], [7.89, 4.58, 35.73], [-0.03, 3.05, 34.74], [-0.03, 6.11, 33.75], [-0.03, 3.05, 31.64], [-0.03, 6.1, 30.65], [7.88, 4.57, 29.71], [-0.03, 6.11, 27.66], [7.89, 4.57, 26.6], [-0.02, 3.42, 25.62]], "largest_force_eV_per_A": 0.051}, "run_times": ["structure search with the learned potential PET-MAD and D3 (195 atoms): 143 s on 16 vCPUs (Intel Xeon).", "r²SCAN+rVV10 potentials and edges of a bulk crystal in our DFT code, 2 runs (3 to 5 atoms): 5 s each on 16 vCPUs (AMD EPYC).", "HSE06 band edges of a bulk crystal in our DFT code, 2 runs (3 to 5 atoms): 5 to 6 s each on 16 vCPUs (AMD EPYC).", "r²SCAN+rVV10 relaxation of a slab in our DFT code, 3 runs (60 to 195 atoms): 32 to 645 s each on 16 vCPUs (AMD EPYC, Intel Xeon).", "r²SCAN+rVV10 single point of a slab in our DFT code, 3 runs (60 to 195 atoms): 37 to 160 s each on 16 vCPUs (AMD EPYC, Intel Xeon)."]}